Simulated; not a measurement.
{"series": "Ordered monolayers: R = butyl; bare RuO₂(110); 2.55 molecules per nm²", "what_changes": "the head", "about": "These values are gathered from the members' own records, and the series may have further members that aren't given here. A pair of members is compared in the methods that have both. The methods disagree on it if two put it in opposite orders, each by more than any stated margin, and it's otherwise too close to tell if one is within that margin. Signs are counted likewise. A percentage is null where the mean size is within the margin. Agreement between methods doesn't show that they're right.", "quantities": [{"quantity": "the energy of the equation, per molecule, in eV", "methods_and_checks": ["Plane-wave PAW DFT in VASP 6.6.1, at 0 K with no vibrations. rev-vdW-DF2 relaxed the structures, and r²SCAN+rVV10, optB88-vdW and BEEF-vdW are single points on those. These calculations missed our marks against measured monolayers, as their changes of work function are off by 69 to 87%, mostly too negative, and their energies are unchecked. A second, harder search of 55 random layers found a packing over 0.1 eV lower for 3 of them, by up to 0.3 eV (16%). It moved their changes of work function, which depend strongly on the packing, by about 0.14 eV (12%) on average, and by up to 1.6 eV."], "members": [{"member": "R–COOH → RCOO* + H*", "note": "A run with spin in rev-vdW-DF2, on the relaxations' k-points, kept 1.2 μB a cell, which the values leave out.", "rev-vdW-DF2": -3.06, "r²SCAN+rVV10": -3.28, "optB88-vdW": -3.31, "BEEF-vdW": -2.55}, {"member": "R–NH₂ → RNH₂*", "note": "A run with spin in rev-vdW-DF2, on the relaxations' k-points, kept 1.3 μB a cell, which the values leave out.", "rev-vdW-DF2": -2.42, "r²SCAN+rVV10": -2.54, "optB88-vdW": -2.62, "BEEF-vdW": -1.86}, {"member": "R–OH → RO* + H*", "note": "A run with spin in rev-vdW-DF2, on the relaxations' k-points, kept 1.2 μB a cell, which the values leave out.", "rev-vdW-DF2": -2.21, "r²SCAN+rVV10": -2.38, "optB88-vdW": -2.4, "BEEF-vdW": -1.62}, {"member": "R–PO(OH)₂ → RPO₃H* + H*", "note": "A run with spin in rev-vdW-DF2, on the relaxations' k-points, kept 1.2 μB a cell, which the values leave out.", "rev-vdW-DF2": -3.84, "r²SCAN+rVV10": -4.15, "optB88-vdW": -4.12, "BEEF-vdW": -3.09}, {"member": "R–SH → RS* + H*", "note": "A run with spin in rev-vdW-DF2, on the relaxations' k-points, kept 1.2 μB a cell, which the values leave out.", "rev-vdW-DF2": -2.61, "r²SCAN+rVV10": -2.82, "optB88-vdW": -2.78, "BEEF-vdW": -2.02}, {"member": "R–SO₃H → RSO₃* + H*", "note": "A run with spin in rev-vdW-DF2, on the relaxations' k-points, kept 1.2 μB a cell, which the values leave out.", "rev-vdW-DF2": -3.37, "r²SCAN+rVV10": -3.67, "optB88-vdW": -3.65, "BEEF-vdW": -2.82}], "agreement": {"margin": 0.1, "all methods": {"on_each_member's_sign": {"agree": 6, "disagree": 0}, "on_each_pair's_order": {"agree": 15, "disagree": 0}}, "r²SCAN+rVV10 against rev-vdW-DF2": {"on_each_member's_sign": {"agree": 6, "disagree": 0}, "on_each_pair's_order": {"agree": 15, "disagree": 0}, "mean_difference": -0.222, "mean_absolute_difference_as_percent_of_the_mean_size": 7.6, "mean_absolute_difference_in_changes_between_members_as_percent_of_their_mean_size": 11.8}, "optB88-vdW against rev-vdW-DF2": {"on_each_member's_sign": {"agree": 6, "disagree": 0}, "on_each_pair's_order": {"agree": 15, "disagree": 0}, "mean_difference": -0.228, "mean_absolute_difference_as_percent_of_the_mean_size": 7.8, "mean_absolute_difference_in_changes_between_members_as_percent_of_their_mean_size": 7.6}, "BEEF-vdW against rev-vdW-DF2": {"on_each_member's_sign": {"agree": 6, "disagree": 0}, "on_each_pair's_order": {"agree": 15, "disagree": 0}, "mean_difference": 0.592, "mean_absolute_difference_as_percent_of_the_mean_size": 20.3, "mean_absolute_difference_in_changes_between_members_as_percent_of_their_mean_size": 11.8}}}, {"quantity": "the change of work function, in eV", "methods_and_checks": ["Plane-wave PAW DFT in VASP 6.6.1, at 0 K with no vibrations. rev-vdW-DF2 relaxed the structures, and r²SCAN+rVV10, optB88-vdW and BEEF-vdW are single points on those. These calculations missed our marks against measured monolayers, as their changes of work function are off by 69 to 87%, mostly too negative, and their energies are unchecked. A second, harder search of 55 random layers found a packing over 0.1 eV lower for 3 of them, by up to 0.3 eV (16%). It moved their changes of work function, which depend strongly on the packing, by about 0.14 eV (12%) on average, and by up to 1.6 eV."], "members": [{"member": "R–COOH → RCOO* + H*", "note": "A run with spin in rev-vdW-DF2, on the relaxations' k-points, kept 1.2 μB a cell, which the values leave out.", "rev-vdW-DF2": -0.99, "r²SCAN+rVV10": -0.9, "optB88-vdW": -0.96, "BEEF-vdW": -0.87}, {"member": "R–NH₂ → RNH₂*", "note": "A run with spin in rev-vdW-DF2, on the relaxations' k-points, kept 1.3 μB a cell, which the values leave out.", "rev-vdW-DF2": -1.84, "r²SCAN+rVV10": -1.81, "optB88-vdW": -1.83, "BEEF-vdW": -1.77}, {"member": "R–OH → RO* + H*", "note": "A run with spin in rev-vdW-DF2, on the relaxations' k-points, kept 1.2 μB a cell, which the values leave out.", "rev-vdW-DF2": -0.97, "r²SCAN+rVV10": -0.88, "optB88-vdW": -0.94, "BEEF-vdW": -0.86}, {"member": "R–PO(OH)₂ → RPO₃H* + H*", "note": "A run with spin in rev-vdW-DF2, on the relaxations' k-points, kept 1.2 μB a cell, which the values leave out.", "rev-vdW-DF2": -0.76, "r²SCAN+rVV10": -0.65, "optB88-vdW": -0.74, "BEEF-vdW": -0.65}, {"member": "R–SH → RS* + H*", "note": "A run with spin in rev-vdW-DF2, on the relaxations' k-points, kept 1.2 μB a cell, which the values leave out.", "rev-vdW-DF2": -0.92, "r²SCAN+rVV10": -0.85, "optB88-vdW": -0.92, "BEEF-vdW": -0.83}, {"member": "R–SO₃H → RSO₃* + H*", "note": "A run with spin in rev-vdW-DF2, on the relaxations' k-points, kept 1.2 μB a cell, which the values leave out.", "rev-vdW-DF2": -0.28, "r²SCAN+rVV10": -0.15, "optB88-vdW": -0.25, "BEEF-vdW": -0.15}], "agreement": {"margin": 0.3, "all methods": {"on_each_member's_sign": {"agree": 5, "disagree": 0, "too_close_to_tell": 1}, "on_each_pair's_order": {"agree": 9, "disagree": 0, "too_close_to_tell": 6}}, "r²SCAN+rVV10 against rev-vdW-DF2": {"on_each_member's_sign": {"agree": 5, "disagree": 0, "too_close_to_tell": 1}, "on_each_pair's_order": {"agree": 9, "disagree": 0, "too_close_to_tell": 6}, "mean_difference": 0.0867, "mean_absolute_difference_as_percent_of_the_mean_size": 9.0, "mean_absolute_difference_in_changes_between_members_as_percent_of_their_mean_size": 7.3}, "optB88-vdW against rev-vdW-DF2": {"on_each_member's_sign": {"agree": 5, "disagree": 0, "too_close_to_tell": 1}, "on_each_pair's_order": {"agree": 9, "disagree": 0, "too_close_to_tell": 6}, "mean_difference": 0.02, "mean_absolute_difference_as_percent_of_the_mean_size": 2.1, "mean_absolute_difference_in_changes_between_members_as_percent_of_their_mean_size": 2.6}, "BEEF-vdW against rev-vdW-DF2": {"on_each_member's_sign": {"agree": 5, "disagree": 0, "too_close_to_tell": 1}, "on_each_pair's_order": {"agree": 9, "disagree": 0, "too_close_to_tell": 6}, "mean_difference": 0.105, "mean_absolute_difference_as_percent_of_the_mean_size": 10.9, "mean_absolute_difference_in_changes_between_members_as_percent_of_their_mean_size": 4.6}}}]}